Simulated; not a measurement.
{"formula": "Fr3Cu3As2", "space_group": "R-3m", "property": "effective masses", "method": {"name": "r²SCAN+rVV10 without spin–orbit coupling or phonons, as the bare bands' conductivity masses, averaged over each edge's carriers at 300 K", "program": "The DFT code and BoltzTraP2 26.3.1", "known_error": "In our tests against HSE06 with spin–orbit coupling, r²SCAN's mean masses were 8% off for the electrons of 12 semiconductors and 13% off for the holes of nine, which were mostly too light."}, "notes": ["A carrier's mass is the harmonic mean over directions.", "The distance to the next band is the least at one k-point, among the states within 0.1 eV of the edge.", "Coordinates of k are in the reciprocal axes of the conventional cell.", "The remaining notes are on the crystal's structure and ground state.", "Nearly all the compounds of Fr from which the hull is built are copies of like elements' compounds, so a missing competing phase is likelier than usual.", "The gap in r²SCAN+rVV10 is typically 20 to 30% too narrow, by our tests."], "structure": {"cell": {"a": 6.373, "c": 21.137}, "sites": [["Fr", "3a", 0, 0, 0], ["Fr", "6c", 0, 0, 0.4093], ["Cu", "9d", 0.5, 0, 0.5], ["As", "6c", 0, 0, 0.2338]], "relaxed_in": "r²SCAN+rVV10", "starting_structure": "a guess, made by putting other elements into another crystal's structure, with its cell estimated from like compounds, by learned potentials and a fit to DFT's volumes"}, "values": {"electron_mass_mₑ": 0.45, "electron_masses_by_direction_mₑ": {"in the ab plane": 0.48, "along c": 0.4}, "electron_density_of_states_mass_mₑ": 1.3, "effective_density_of_conduction_states_at_300_K_per_cm3": 3.5e+19, "conduction_bottom_at": "zone-boundary point k = (0, 0.5, 1)", "distance_to_the_next_conduction_band_eV": 0.0, "hole_mass_mₑ": 1.2, "hole_masses_by_direction_mₑ": {"in the ab plane": 1.3, "along c": 1.0}, "hole_density_of_states_mass_mₑ": 2.8, "effective_density_of_valence_states_at_300_K_per_cm3": 1.2e+20, "valence_top_at": "zone-boundary point k = (0, 0.5, 1)", "distance_to_the_next_valence_band_eV": 0.12}, "ground_state": {"method": "r²SCAN+rVV10", "program": "dft", "energy_above_hull_meV_per_atom": 17, "magnetic_order": "none"}, "run_times": {"this_property": ["r²SCAN+rVV10 single point with band energies (8 atoms, 50 k-points, bands at 32 k-points): 45 s on 4 vCPUs (Intel Xeon).", "r²SCAN+rVV10 single point with band energies, 5 runs (8 atoms, 50 k-points): from 18 s (bands at 258 k-points) to 43 s (bands at 240 k-points) on 16 vCPUs, summing to 2.5 min.", "BoltzTraP2, band interpolation and Boltzmann transport (8 atoms, 5 bands, 705 irreducible k-points): 20 s on 4 vCPUs (AMD EPYC).", "Together these used 45 vCPU-minutes."]}}